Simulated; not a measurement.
{"formula": "Fr3PdF5", "space_group": "P4/mbm", "property": "magnetic ground state among collinear orders", "method": {"name": "r²SCAN", "program": "dft", "known_error": "On insulators without a U in our tests, it told rightly whether a magnet has a net moment or is an antiferromagnet in 124 of 135, missed measured ordered moments by 0.4 μB on average, and gave an order to 9 of 22 that really have none."}, "notes": ["The values leave out spin–orbit coupling.", "Nearly all the compounds of Fr from which the hull is built are copies of like elements' compounds, so a missing competing phase is likelier than usual.", "In our tests on compounds of Rh, Ir, Pd, Pt or Au with oxygen or a halogen, the gap in r²SCAN was typically 30 to 50% narrower than HSE06's, which may itself be too wide.", "With spin–orbit coupling a gap in r²SCAN is usually too narrow, so it needn't be nearer the real one than the gap without."], "structure": {"cell": {"a": 8.075, "c": 6.746}, "sites": [["Fr", "2a", 0, 0, 0], ["Fr", "4h", 0.1779, 0.6779, 0.5], ["Pd", "2d", 0, 0.5, 0], ["F", "2b", 0, 0, 0.5], ["F", "8k", 0.3757, 0.8757, 0.2019]], "relaxed_in": "r²SCAN", "starting_structure": "a guess, made by putting other elements into another crystal's structure, with its cell estimated from like compounds, by learned potentials and a fit to DFT's volumes"}, "values": {"magnetic_order": "none", "kind_of_order_is_decided_in_this_method": true, "net_moment_μB_per_formula_unit": 0.0}, "ground_state": {"method": "r²SCAN", "program": "dft", "energy_above_hull_meV_per_atom": 0}, "notes_on_the_results": {"notes": ["No moments survive from a start with parallel spins."]}}